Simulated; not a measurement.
{"formula": "PmBN2", "space_group": "R-3c", "property": "effective masses", "method": {"name": "r²SCAN without spin–orbit coupling or phonons, as the bare bands' conductivity masses, averaged over each edge's carriers at 300 K", "program": "Our DFT code and BoltzTraP2 26.3.1", "known_error": "We have no test with 4f electrons in the core, and in our tests against HSE06 with spin–orbit coupling, r²SCAN's mean masses were 8% off for the electrons of 12 semiconductors and 13% off for the holes of nine, which were mostly too light."}, "notes": ["A carrier's mass is the harmonic mean over directions.", "The distance to the next band is the least at one k-point, among the states within 0.1 eV of the edge.", "Real 4f levels, which are left out, can lie within the gap, and then take the place of a band edge.", "The remaining notes are on the crystal's structure and ground state.", "Pm is calculated as trivalent, with its 4f electrons held in the core, so their moment and levels are left out. Its PAW file is pslibrary's, regenerated with an added f projector that was set by agreement with VASP.", "The gap in r²SCAN is usually too narrow, but the 4f levels that are left out, above all Pr's and Tb's, can really lie inside a wide gap, and make the real one narrower still."], "caution": "The crystal's structure or ground state is in some doubt; see the notes after the results.", "values": {"electron_mass_mₑ": 0.68, "electron_masses_by_direction_mₑ": {"in the ab plane": 0.77, "along c": 0.55}, "electron_density_of_states_mass_mₑ": 1.1, "effective_density_of_conduction_states_at_300_K_per_cm3": 3e+19, "conduction_bottom_at": "Γ", "distance_to_the_next_conduction_band_eV": 0.0, "hole_mass_mₑ": 1.4, "hole_masses_by_direction_mₑ": {"in the ab plane": 1.5, "along c": 1.1}, "hole_density_of_states_mass_mₑ": 3.6, "effective_density_of_valence_states_at_300_K_per_cm3": 1.7e+20, "valence_top_at": "Γ", "distance_to_the_next_valence_band_eV": 0.0}, "structure": {"cell": {"a": 12.063, "c": 6.877}, "sites": [["Pm", "18e", 0.4545, 0, 0.25], ["B", "18e", 0.1198, 0, 0.25], ["N", "18e", 0.2419, 0, 0.25], ["N", "18e", 0.8771, 0, 0.25]], "relaxed_in": "r²SCAN", "starting_structure": "a guess, made by putting other elements into another crystal's structure, and relaxing or resizing it with learned potentials"}, "ground_state": {"method": "r²SCAN", "program": "our DFT code", "energy_above_hull_meV_per_atom": 0, "magnetic_order_without_4f_moments": "none"}, "notes_on_the_results": {"notes": ["Two bands meet at the conduction bottom, to within 5 meV.", "The remaining notes are on the crystal's structure and ground state.", "Learned potentials relaxed some other structures of this formula and put them higher, and DFT didn't calculate them, so one may still be lower."]}, "run_times": {"this_property": ["Our DFT code, r²SCAN single point with band energies, 6 runs (24 atoms, 32 k-points): from 8 s (bands at 32 k-points) to 35 s (bands at 320 k-points) on 16 vCPUs, summing to 1.7 min.", "Our DFT code, r²SCAN single point with band energies (24 atoms, 32 k-points, bands at 1 k-point): 21 s on 4 vCPUs (Intel Xeon).", "BoltzTraP2, band interpolation and Boltzmann transport (24 atoms, 8 bands, 685 irreducible k-points): 16 s on 4 vCPUs (Intel Xeon).", "Together these used 30 vCPU-minutes."]}}